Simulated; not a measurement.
{"material": "amorphous Si₇₃Sc₂₇ oxide", "family": "silicate, aluminate and oxynitride glasses", "design": {"Al": 0, "Mg": 0, "Sr": 0, "La": 0, "Y": 0, "Sc": 27, "Ta": 0, "Ti": 0, "nitrogen": 0}, "nominal_atomic_percent": {"Si": 25.48, "Sc": 9.42, "O": 65.1}, "method": "One small cell of this glass, which a learned potential quenched from the melt. r²SCAN in the DFT code relaxed the atoms without spin, in a cell whose volume the potential had set, and HSE06 was run on the result. A gap lies between a cell's highest filled and lowest empty levels at Γ, so tail and defect states count. The formation energy is from the elements' crystals and O₂ and N₂ molecules, with no correction. The quench is many orders of magnitude faster than any real melt's, and the glass has no hydrogen or pores, so a deposited film may be denser or lighter. This composition may crystallise or unmix when it is really melted.", "check_against_measurements": "None of these values has been checked against measurements.", "atoms_in_the_cell": {"O": 54, "Sc": 8, "Si": 21}, "shows_crystalline_order": false, "formation_energy_ev_per_atom": -3.106, "r2scan_gap_ev": 3.821, "hse06_gap_ev": 5.214, "relaxation": {"converged": true, "steps": 8, "energy_change_ev": -0.24, "largest_force_left_ev_per_angstrom": 0.035}, "structure_from_the_learned_potential": {"cubic_cell_side_angstrom": 10.59, "positions_angstrom": {"O": [[5.652, 0.073, 8.202], [2.224, 7.353, 9.826], [8.653, 2.839, 5.574], [7.59, 5.22, 3.955], [8.433, 8.613, 2.899], [6.451, 6.569, 2.097], [3.618, 9.533, 9.457], [7.107, 6.837, 10.202], [4.364, 3.037, 8.128], [3.207, 0.715, 7.505], [6.881, 3.928, 1.702], [10.02, 3.434, 2.864], [10.451, 4.819, 6.556], [1.876, 2.705, 8.809], [2.273, 9.975, 3.795], [9.946, 3.525, 8.939], [5.619, 10.443, 3.705], [5.616, 2.563, 10.406], [10.439, 7.087, 0.505], [6.189, 4.684, 8.973], [7.499, 0.54, 6.278], [2.507, 3.133, 6.28], [10.586, 0.951, 8.88], [3.751, 1.629, 4.54], [3.65, 7.689, 3.329], [6.141, 7.005, 7.816], [8.693, 8.137, 5.899], [4.997, 4.8, 3.395], [9.772, 9.762, 0.029], [6.496, 9.039, 1.03], [2.277, 3.549, 3.504], [8.486, 5.675, 8.242], [0.023, 9.93, 5.335], [8.363, 0.945, 3.742], [2.615, 9.0, 1.268], [10.2, 9.16, 7.907], [1.113, 1.554, 4.686], [5.755, 7.22, 5.226], [6.932, 2.307, 8.149], [1.028, 7.901, 3.138], [0.386, 2.363, 0.528], [1.889, 5.863, 4.71], [5.152, 1.963, 2.275], [1.564, 5.119, 0.558], [7.578, 1.399, 1.289], [3.772, 6.3, 6.566], [4.599, 7.426, 0.285], [0.578, 5.829, 8.723], [4.318, 8.818, 6.999], [6.252, 2.228, 4.685], [9.846, 6.326, 4.129], [0.694, 7.583, 5.996], [8.152, 10.582, 8.751], [0.046, 0.04, 2.68]], "Sc": [[9.475, 1.654, 2.111], [1.774, 5.705, 6.76], [7.82, 7.314, 4.346], [10.016, 8.655, 1.633], [7.143, 10.147, 2.507], [9.38, 4.331, 4.588], [1.165, 3.766, 1.881], [4.04, 6.136, 4.41]], "Si": [[6.321, 2.456, 1.259], [9.902, 4.91, 8.095], [6.45, 5.067, 2.792], [5.156, 1.381, 3.819], [7.73, 1.636, 5.083], [5.778, 3.143, 8.906], [2.432, 2.516, 4.708], [2.988, 2.332, 7.679], [5.047, 7.38, 6.692], [6.165, 7.507, 0.764], [9.685, 10.202, 9.084], [4.177, 10.072, 8.026], [7.075, 0.718, 7.828], [2.52, 8.679, 2.866], [10.089, 8.763, 6.338], [0.698, 6.925, 4.439], [0.817, 0.064, 4.127], [3.308, 8.34, 10.513], [0.409, 2.379, 9.471], [1.01, 6.356, 10.287], [6.999, 6.052, 8.804]]}}, "structure_relaxed_by_dft": {"cubic_cell_side_angstrom": 10.59, "positions_angstrom": {"O": [[5.638, 0.082, 8.047], [2.238, 7.368, 9.806], [8.674, 2.887, 5.533], [7.612, 5.235, 3.975], [8.418, 8.645, 2.88], [6.461, 6.569, 2.142], [3.747, 9.487, 9.51], [7.083, 6.762, 10.226], [4.357, 2.908, 8.151], [3.133, 0.61, 7.58], [6.92, 3.92, 1.746], [10.079, 3.464, 2.874], [10.485, 4.91, 6.599], [1.859, 2.671, 8.795], [2.272, 9.913, 3.814], [9.969, 3.592, 8.982], [5.705, 10.359, 3.719], [5.662, 2.579, 10.414], [10.464, 7.133, 0.53], [6.129, 4.667, 8.907], [7.66, 0.554, 6.285], [2.553, 2.933, 6.25], [10.478, 1.017, 8.888], [3.765, 1.531, 4.418], [3.637, 7.605, 3.334], [6.114, 7.018, 7.832], [8.622, 8.223, 5.881], [5.028, 4.778, 3.437], [9.745, 9.788, 0.032], [6.447, 9.002, 1.003], [2.354, 3.611, 3.547], [8.458, 5.678, 8.234], [10.537, 10.009, 5.281], [8.36, 1.001, 3.688], [2.632, 8.948, 1.285], [10.144, 9.24, 7.889], [1.133, 1.56, 4.519], [5.675, 7.146, 5.241], [6.948, 2.302, 8.127], [1.016, 7.891, 3.124], [0.422, 2.39, 0.539], [1.821, 5.941, 4.81], [5.313, 1.849, 2.273], [1.56, 5.137, 0.568], [7.683, 1.436, 1.202], [3.712, 6.275, 6.633], [4.583, 7.33, 0.33], [0.533, 5.922, 8.751], [4.252, 8.759, 7.016], [6.256, 2.157, 4.753], [9.802, 6.397, 4.153], [0.633, 7.712, 5.985], [8.067, 10.554, 8.804], [0.053, 0.013, 2.629]], "Sc": [[9.51, 1.685, 2.105], [1.689, 6.052, 6.862], [7.814, 7.35, 4.308], [10.025, 8.697, 1.63], [7.132, 10.181, 2.401], [9.402, 4.366, 4.579], [1.223, 3.766, 1.892], [3.991, 6.056, 4.432]], "Si": [[6.405, 2.458, 1.247], [9.896, 4.953, 8.119], [6.47, 5.06, 2.822], [5.23, 1.301, 3.824], [7.781, 1.648, 5.069], [5.775, 3.107, 8.892], [2.482, 2.462, 4.66], [2.97, 2.235, 7.686], [5.002, 7.336, 6.707], [6.153, 7.461, 0.784], [9.619, 10.248, 9.095], [4.181, 10.022, 8.035], [7.091, 0.718, 7.789], [2.537, 8.623, 2.877], [10.003, 8.878, 6.317], [0.649, 6.991, 4.448], [0.822, 0.046, 4.071], [3.35, 8.301, 10.538], [0.4, 2.41, 9.486], [1.02, 6.393, 10.314], [6.964, 6.035, 8.798]]}}, "run_times": ["a learned potential's quench at 7 K/ps in LAMMPS, 4 melts to a run, 4 runs (401 atoms): 3,679 to 5,238 s each on 4 vCPUs (AMD EPYC).", "a learned potential's quench of 6 small cells in LAMMPS (80 atoms): 275 s on 4 vCPUs (AMD EPYC).", "r²SCAN relaxation, 6 runs (78 to 83 atoms): 38 to 68 s each on 16 vCPUs (AMD EPYC).", "r²SCAN single point, 6 runs (78 to 83 atoms): 6 to 8 s each on 16 vCPUs (AMD EPYC).", "HSE06 single point, 6 runs (78 to 83 atoms): 12 to 23 s each on 16 vCPUs (AMD EPYC, Intel Xeon)."]}